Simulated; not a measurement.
{"property": "how strain changes a point defect's energies", "host": "zircon-type HfSiO4", "formula": "HfSiO4", "defect": "a vacancy of O", "symbol": "v_O", "method": "Plane-wave PAW DFT, in a supercell of 180 sites with one k-point away from Γ, Gaussian smearing of 0.01 eV and no symmetry, at 0 K and without vibrations, dispersion or spin–orbit coupling. Each charge starts from its own lowest site, structure and spin, which a search of many sites, rebonded shapes and random moves had found in r²SCAN and HSE06, without strain and with an older build. HSE06 relaxed the atoms to 0.005 eV/Å without strain, and to 0.01 at each strain of the series. DD-r²SCAN and r²SCAN each moved the atoms again, without strain. Each method has its own lattice and elastic constants, and its cutoff's middle is 510 eV in HSE06, 570 eV in DD-r²SCAN and 570 eV in r²SCAN. DD-r²SCAN is a dielectric-dependent global hybrid on r²SCAN, whose 26.9% of exact exchange is the inverse of r²SCAN's optical permittivity. Each relaxed cell was searched for lower electronic states. A strained one starts from the unstrained structure and magnetic order, so another form may come lower under strain. Dipoles come from the stress less the perfect supercell's, averaged over the defect's own symmetry. Charged formation energies have Kumagai and Oba's correction, with r²SCAN's static permittivity and its slope in the strain. Their dipoles take the band edge's own slope, in place of the program's estimated offset.", "known_error": "Against measurements, and as a share of their mean size, HSE06 missed the volumes of 12 dopants in Si, Ge, GaAs and diamond by 20% on average, the pressure shifts of 16 levels in Si, Ge, GaAs and InP by 19%, and the traceless dipoles of 6 defects in Si and diamond by 26%, with every clear sign right. Most of those levels' shifts are largely the band's own. No other host was checked, and so no oxide or nitride.", "definitions": "Strain and stress are positive in tension. The conventional cell's a lies along x and its b in the plane of x and y, and tensors are listed as xx, yy, zz, yz, xz and xy. The elastic dipole is minus the formation energy's slope in the strain, with the atoms' chemical potentials fixed. The relaxation volume is that energy's slope in the pressure, where 1 Å³ is 6.24 meV/GPa. It's the crystal's change of volume at a fixed number of sites. An atom's listed neighbours are only its nearest, and may leave out bonds that are over about a tenth longer. So these volumes and the series leave out the new site that a vacancy's atom may take elsewhere, which its formation volume and enthalpy would include. A charged defect's values depend on where its electrons go, and have the Fermi level tied to the valence band's top unless they name the conduction band. Where a strain splits either edge, dipoles and slopes take its mean, while the series takes the highest valence state and the lowest conduction one. Under biaxial strain the crystal is a film on the named plane with a free face, and under uniaxial stress a bar along the named direction with free sides, both by linear elasticity. Slopes are for the printed orientation under each equivalent plane or direction. The series takes at each sign the one that lowers the energy most, as if the defect could turn. Each charge is oriented and turned by itself, so the difference of two charges' printed slopes needn't be a level's. The values hold only for the printed form and its copies under the host's symmetry. Any form on an unlike site or along an unlike bond wasn't strained, though it can lie close in energy and have slopes of the other sign.", "notes": ["At the charge -2: Another spin lay close in the search, so the spin is uncertain.", "By the search it can also take the charge -3, at which it wasn't strained."], "host_crystal": {"space_group": "I4_1/amd", "a_b_c_Å": {"HSE06": [6.591, 6.591, 5.958], "DD-r²SCAN": [6.552, 6.552, 5.937], "r²SCAN": [6.581, 6.581, 5.971]}, "volume_per_atom_Å3": {"HSE06": 10.78, "DD-r²SCAN": 10.62, "r²SCAN": 10.78}, "bulk_modulus_GPa": {"HSE06": 231, "DD-r²SCAN": 248, "r²SCAN": 235}, "elastic_constants_in_HSE06_GPa": {"C11": 438, "C12": 66, "C13": 155, "C33": 507, "C44": 116, "C66": 53}, "band_gap_eV": {"HSE06": 7.24, "DD-r²SCAN": 8.67, "r²SCAN": 5.99}, "gap_under_pressure_meV_per_GPa": {"HSE06": 24.6, "DD-r²SCAN": 24.3, "r²SCAN": 24.8}, "dipole_to_add_per_unit_charge_for_the_conduction_band_in_HSE06_eV": [5.8, 5.8, 5.3, 0.0, 0.0, 0.0]}, "states": [{"charge": 2, "net_spin_μB": 0, "structure_in_HSE06": {"point_group_within_0.1_Å": "m", "in_words": "A site of O, which in the perfect crystal has 3 neighbours at a mean 2.00 Å, is empty, with 2 Hf at 2.32 to 2.40 Å and 1 Si at 2.48 Å from its middle. The host's other largest moves are Si by 0.86 Å and O by 0.76 Å.", "nearest_atoms_Å": ["Hf 0.00 -2.28 0.40", "Hf 0.00 1.33 2.01", "Si 0.00 1.92 -1.57", "O 0.00 3.02 -2.93"]}, "elastic_dipole_eV": {"HSE06": [-5.1, 11.8, 3.1, 2.6, 0.0, 0.0], "DD-r²SCAN": [-5.3, 11.8, 2.6, 2.9, 0.0, 0.0], "r²SCAN": [-5.0, 10.9, 2.2, 2.5, 0.0, 0.0]}, "relaxation_volume_Å3": {"HSE06": 2.3, "DD-r²SCAN": 2.0, "r²SCAN": 1.9}, "relaxation_volume_with_the_Fermi_level_at_the_conduction_band_Å3": {"HSE06": 10.2, "DD-r²SCAN": 9.8, "r²SCAN": 9.8}, "slopes_of_the_formation_energy": {"meV_per_%_of_biaxial_strain": {"(0 0 1)": {"HSE06": -47, "DD-r²SCAN": -50, "r²SCAN": -45}}, "meV_per_%_of_strain_under_uniaxial_stress": {"[1 0 0]": {"HSE06": 66, "DD-r²SCAN": 66, "r²SCAN": 62}, "[0 1 0]": {"HSE06": -111, "DD-r²SCAN": -114, "r²SCAN": -105}}}}, {"charge": 0, "net_spin_μB": 0, "structure_in_HSE06": {"point_group_within_0.1_Å": "m", "in_words": "A site of O, which in the perfect crystal has 3 neighbours at a mean 2.00 Å, is empty, with 1 Si at 1.39 Å, 1 Hf at 2.12 Å and 1 Hf at 2.29 Å from its middle.", "nearest_atoms_Å": ["Si 0.00 -1.00 -0.96", "Hf 0.00 2.08 0.39", "Hf 0.00 -1.26 1.92"]}, "elastic_dipole_eV": {"HSE06": [-3.8, -4.9, -6.5, -2.4, 0.0, 0.0], "DD-r²SCAN": [-3.9, -5.3, -6.8, -2.6, 0.0, 0.0], "r²SCAN": [-3.7, -5.0, -6.5, -2.5, 0.0, 0.0]}, "relaxation_volume_Å3": {"HSE06": -3.3, "DD-r²SCAN": -3.3, "r²SCAN": -3.3}, "slopes_of_the_formation_energy": {"meV_per_%_of_biaxial_strain": {"(0 0 1)": {"HSE06": 47, "DD-r²SCAN": 51, "r²SCAN": 47}}, "meV_per_%_of_strain_under_uniaxial_stress": {"[1 0 0]": {"HSE06": 17, "DD-r²SCAN": 16, "r²SCAN": 15}, "[0 1 0]": {"HSE06": 28, "DD-r²SCAN": 32, "r²SCAN": 29}}}}, {"charge": -2, "net_spin_μB": 0, "structure_in_HSE06": {"point_group_within_0.1_Å": "m", "in_words": "A site of O, which in the perfect crystal has 3 neighbours at a mean 2.00 Å, is empty, with 1 Si at 1.34 Å, 1 Hf at 1.49 Å and 1 Hf at 2.25 Å from its middle. The host's other largest moves are Hf by 0.63 Å and Si by 0.33 Å.", "nearest_atoms_Å": ["Si 0.00 -0.90 -1.00", "Hf 0.00 1.47 0.25", "Hf 0.00 -1.19 1.91"]}, "elastic_dipole_eV": {"HSE06": [1.3, -0.6, 8.3, -0.1, 0.0, 0.0], "DD-r²SCAN": [1.8, -1.6, 8.3, -0.5, 0.0, 0.0], "r²SCAN": [1.5, -1.7, 7.5, -0.5, 0.0, 0.0]}, "relaxation_volume_Å3": {"HSE06": 1.4, "DD-r²SCAN": 1.3, "r²SCAN": 1.1}, "relaxation_volume_with_the_Fermi_level_at_the_conduction_band_Å3": {"HSE06": -6.5, "DD-r²SCAN": -6.5, "r²SCAN": -6.8}, "slopes_of_the_formation_energy": {"meV_per_%_of_biaxial_strain": {"(0 0 1)": {"HSE06": 44, "DD-r²SCAN": 49, "r²SCAN": 48}}, "meV_per_%_of_strain_under_uniaxial_stress": {"[1 0 0]": {"HSE06": 11, "DD-r²SCAN": 5, "r²SCAN": 6}, "[0 1 0]": {"HSE06": 31, "DD-r²SCAN": 41, "r²SCAN": 39}}}}], "levels": [{"transition": "(+2/0)", "above_the_valence_band_eV": {"HSE06": 3.36, "DD-r²SCAN": 4.08, "r²SCAN": 2.46}, "growth_of_its_distance_from_the_valence_band_meV_per_GPa": {"HSE06": -17, "DD-r²SCAN": -17, "r²SCAN": -16}, "growth_of_its_distance_from_the_conduction_band_meV_per_GPa": {"HSE06": 42, "DD-r²SCAN": 41, "r²SCAN": 41}}, {"transition": "(0/-2)", "above_the_valence_band_eV": {"HSE06": 6.35, "DD-r²SCAN": 7.2, "r²SCAN": 5.45}, "growth_of_its_distance_from_the_valence_band_meV_per_GPa": {"HSE06": 15, "DD-r²SCAN": 14, "r²SCAN": 14}, "growth_of_its_distance_from_the_conduction_band_meV_per_GPa": {"HSE06": 10, "DD-r²SCAN": 10, "r²SCAN": 11}}], "agreement_of_the_methods": "Each of the defect's volumes and slopes has 3 methods. Of the 18 that aren't close to zero, they agree on every sign, and their range is a median 9% of the largest size. They agree on the order of the charges' volumes.", "series_in_HSE06": {"hydrostatic_pressure": {"volume_change_%": [-1.5, 0.0, 1.5], "pressure_GPa": [3.61, 0.0, -3.33], "band_gap_eV": [7.323, 7.238, 7.152], "charge_+2": {"change_in_formation_energy_meV": [43, 0, -54], "the_same_at_the_conduction_band_meV": [212, 0, -227], "mean_distance_from_an_empty_site_of_O_to_its_neighbours_Å": [2.378, 2.401, 2.423]}, "charge_0": {"change_in_formation_energy_meV": [-79, 0, 66], "mean_distance_from_an_empty_site_of_O_to_its_neighbours_Å": [1.913, 1.933, 1.954]}, "charge_-2": {"change_in_formation_energy_meV": [17, 0, -45], "mean_distance_from_an_empty_site_of_O_to_its_neighbours_Å": [1.686, 1.694, 1.701]}, "(+2/0)_above_the_valence_band_eV": [3.301, 3.363, 3.422], "(0/-2)_above_the_valence_band_eV": [6.397, 6.349, 6.293]}, "biaxial_strain_on_(0 0 1)": {"strain_%": [-2.0, -1.0, 0.0, 1.0, 2.0], "stress_GPa": [-9.11, -4.33, 0.0, 3.88, 7.31], "volume_change_per_unit_strain": 1.39, "band_gap_eV": [7.374, 7.32, 7.238, 7.15, 7.062], "rise_of_the_valence_top_beyond_its_mean_slope_meV": [-2, 1, 0, 5, 11], "charge_+2": {"change_in_formation_energy_meV": [56, 44, 0, -46, -102], "the_same_at_the_conduction_band_meV": [328, 207, 0, -223, -455], "mean_distance_from_an_empty_site_of_O_to_its_neighbours_Å": [2.364, 2.383, 2.401, 2.417, 2.433]}, "charge_0": {"change_in_formation_energy_meV": [-143, -59, 0, 36, 52], "mean_distance_from_an_empty_site_of_O_to_its_neighbours_Å": [1.899, 1.916, 1.933, 1.951, 1.969]}, "charge_-2": {"change_in_formation_energy_meV": [-155, -64, 0, 17, 2], "mean_distance_from_an_empty_site_of_O_to_its_neighbours_Å": [1.691, 1.693, 1.694, 1.694, 1.694]}, "(+2/0)_above_the_valence_band_eV": [3.263, 3.311, 3.363, 3.404, 3.439], "(0/-2)_above_the_valence_band_eV": [6.343, 6.346, 6.349, 6.339, 6.323]}, "uniaxial_stress_along_[1 0 0]_unless_another_is_named": {"strain_%": [-1.0, 0.0, 1.0], "stress_GPa": [-4.05, 0.0, 3.74], "volume_change_per_unit_strain": 0.66, "band_gap_eV": [7.277, 7.238, 7.197], "charge_+2": {"direction": ["[1 0 0]", null, "[0 1 0]"], "change_in_formation_energy_meV": [-68, 0, -118], "the_same_at_the_conduction_band_meV": [10, 0, -201], "mean_distance_from_an_empty_site_of_O_to_its_neighbours_Å": [2.41, 2.401, 2.426]}, "charge_0": {"direction": ["[0 1 0]", null, "[1 0 0]"], "change_in_formation_energy_meV": [-35, 0, 15], "mean_distance_from_an_empty_site_of_O_to_its_neighbours_Å": [1.915, 1.933, 1.931]}, "charge_-2": {"direction": ["[0 1 0]", null, "[1 0 0]"], "change_in_formation_energy_meV": [-46, 0, 1], "mean_distance_from_an_empty_site_of_O_to_its_neighbours_Å": [1.693, 1.694, 1.693]}, "(+2/0)_above_the_valence_band_eV": [3.379, 3.363, 3.429], "(0/-2)_above_the_valence_band_eV": [6.343, 6.349, 6.342]}}, "run_times": ["HSE06 relaxation and search for lower states of the perfect supercell, in the DFT code (180 atoms): 38 s on one H200.", "HSE06 relaxation and search for lower states, in the DFT code, 3 runs (179 atoms): 38 to 250 s each on one H200.", "HSE06 relaxations and searches for lower states under strain of the perfect supercell, in the DFT code, 4 runs (180 atoms): 69 to 143 s each on one H200.", "HSE06 relaxations and searches for lower states under strain, in the DFT code, 3 runs (179 atoms): 255 to 711 s each on one H200.", "DD-r²SCAN relaxation and search for lower states of the perfect supercell, in the DFT code (180 atoms): 55 s on one H200.", "DD-r²SCAN relaxation and search for lower states, in the DFT code, 3 runs (179 atoms): 56 to 252 s each on one H200.", "r²SCAN relaxation and search for lower states of the perfect supercell, in the DFT code (180 atoms): 201 s on 16 vCPUs (AMD EPYC).", "r²SCAN relaxation and search for lower states, in the DFT code, 3 runs (179 atoms): 148 to 1,373 s each on 16 vCPUs (AMD EPYC, Intel Xeon)."]}